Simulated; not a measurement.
{"formula": "CuCo4GaS8", "space_group": "F-43m", "property": "lattice thermal conductivity", "of": {"temperature_K": 600}, "method": {"name": "the phonons' Boltzmann equation with three-phonon, four-phonon and isotope scattering, and wave-like tunnelling between branches, on forces from r²SCAN", "program": "The DFT code, phono3py 4.13 and FourPhonon 1.3, with our own scripts for the force constants", "known_error": "In our test of r²SCAN near 300 K on 44 crystals that are bonded in three dimensions, it lay typically 13% above single crystals' measured values and 50% above polycrystals', and one in ten was off by a factor of 2."}, "notes": ["The crystal is taken as perfectly ordered, and any mixing of its elements on one kind of site, as in a solid solution, would usually lower the conductivity, and greatly if their masses differ widely.", "The conductivity is a mean over directions, for the perfect lattice as it is at 0 K, whether or not that survives to this temperature.", "The force constants were fitted to the forces in 56 randomly displaced supercells, with Born charges found by perturbation theory with r²SCAN.", "The strongest bonds set the cubic forces' share, which says little of a loosely held atom.", "The carriers' medians are weighted by the heat that each mode carries, and that of the free path needn't be the product of the other two. These medians follow whichever modes still carry the heat, so more scattering can raise them.", "Branches are counted from the lowest at each wavevector.", "The phonons' mesh has 729 wavevectors, and a listed mode's share of the heat is that of all its equivalent wavevectors together. The modes nearest Γ also stand for the longer waves that the mesh misses, so their shares, and those of the lowest frequencies, depend on the mesh.", "Tunnelling between branches is in the conductivity, and is left out of the shares of the heat and of the medians.", "An element's sites are numbered in the order in which the structure lists them.", "Wavevectors q are in the reciprocal axes of the conventional cell.", "The remaining notes are on the crystal's structure and ground state.", "r²SCAN puts Cu's and Ag's filled d levels too high, so such a compound's gap is typically 0.6 to 1.1 eV too narrow, and can close."], "structure": {"cell": {"a": 9.534}, "sites": [["Cu", "4a", 0, 0, 0], ["Co", "16e", 0.6277, 0.6277, 0.6277], ["Ga", "4c", 0.25, 0.25, 0.25], ["S", "16e", 0.3886, 0.3886, 0.3886], ["S", "16e", 0.8615, 0.8615, 0.8615]], "relaxed_in": "r²SCAN", "starting_structure": "a guess, made by putting other elements into another crystal's structure, and relaxing or resizing it with learned potentials"}, "values": {"conductivity_W_per_m_K": 9.4, "isotopically_pure_conductivity_W_per_m_K": 9.4, "conductivity_in_100_nm_grains_W_per_m_K": 5.3, "frequency_below_which_heat_is_carried_in_100_nm_grains_cm-1": {"50%": 83, "90%": 189}, "percent_of_heat_by_the_lowest_three_branches_in_100_nm_grains": 77, "lattice_thermal_diffusivity_mm2_per_s": 3.7, "isochoric_heat_capacity_MJ_per_m3_K": 2.57, "heat_carriers": {"median_free_path_nm": 74, "median_speed_km_per_s": 3.5, "median_lifetime_ps": 19, "percent_of_heat_capacity_that_carries_half_the_heat": 0.77}, "frequency_below_which_heat_is_carried_cm-1": {"50%": 67, "90%": 163}, "percent_of_heat_by_frequency_cm-1": {"0 to 40": 19, "40 to 60": 23, "60 to 80": 21, "80 to 100": 18, "100 to 120": 5, "120 to 140": 1, "140 to 160": 2, "160 to 180": 4, "180 to 200": 2, "over 200": 5}, "percent_of_heat_by_branch": {"1": 32, "2": 34, "3": 21, "4": 1, "5": 0, "6": 0, "7 to 42": 12}, "modes_that_carry_the_most_heat": [{"branch": 3, "at": "q = (1/9, 1/9, 1/9)", "equivalent_wavevectors": 8, "frequency_cm-1": 45, "speed_km_per_s": 6.6, "lifetime_ps": 36, "percent_of_heat": 6.5}, {"branch": 1, "at": "q = (1/9, 1/9, 1/9)", "equivalent_wavevectors": 8, "frequency_cm-1": 24, "speed_km_per_s": 3.5, "lifetime_ps": 110, "percent_of_heat": 5.8}, {"branch": 2, "at": "q = (1/9, 1/9, 1/9)", "equivalent_wavevectors": 8, "frequency_cm-1": 24, "speed_km_per_s": 3.5, "lifetime_ps": 110, "percent_of_heat": 5.8}, {"branch": 2, "at": "q = (1/3, 1/9, 1/9)", "equivalent_wavevectors": 24, "frequency_cm-1": 48, "speed_km_per_s": 3.5, "lifetime_ps": 32, "percent_of_heat": 3.6}, {"branch": 3, "at": "q = (1/3, 1/9, 1/9)", "equivalent_wavevectors": 24, "frequency_cm-1": 82, "speed_km_per_s": 5.9, "lifetime_ps": 11, "percent_of_heat": 3.4}, {"branch": 1, "at": "q = (1/3, 1/9, 1/9)", "equivalent_wavevectors": 24, "frequency_cm-1": 47, "speed_km_per_s": 3.7, "lifetime_ps": 26, "percent_of_heat": 3.2}, {"branch": 3, "at": "q = (2/9, 2/9, 0)", "equivalent_wavevectors": 12, "frequency_cm-1": 71, "speed_km_per_s": 6.0, "lifetime_ps": 17, "percent_of_heat": 3.0}, {"branch": 3, "at": "q = (2/9, 0, 0)", "equivalent_wavevectors": 6, "frequency_cm-1": 49, "speed_km_per_s": 6.2, "lifetime_ps": 26, "percent_of_heat": 3.0}], "heat_capacity_weighted_anharmonic_linewidth_percent_of_frequency": 1.3, "cubic_forces_at_classical_thermal_displacements_percent_of_harmonic": 19, "four_phonon_percent_of_heat_carrying_phonons_scattering": 8, "tunnelling_percent_of_conductivity": 3}, "ground_state": {"method": "r²SCAN", "program": "dft", "energy_above_hull_meV_per_atom": 0, "magnetic_order": "none"}, "notes_on_the_results": {"notes": ["The conductivity would be 10% higher without four-phonon scattering, and 1% lower in the relaxation-time approximation.", "Our own correction for the longest sound waves, which phono3py's mesh samples poorly, gives 13% of the conductivity.", "The grains' walls are taken to scatter every phonon. The conductivity in grains includes 0.27 W/(m K) of tunnelling, which was calculated again with the walls' scattering added to the modes' widths.", "By the fitted force constants, the lowest optical mode at Γ is 129 cm⁻¹, with 68% of its kinetic energy on Cu, 21% on Ga and 11% on S; and the lowest mode of the waves that double the cell, at L, is 87 cm⁻¹, moving the atoms mostly across the wavevector, with 39% of its kinetic energy on S (20% on S2 and 19% on S1), 36% on Co, 14% on Cu and 10% on Ga. A mode can be low because its atoms are heavy, so these shares needn't show which atom is held most loosely.", "A separate calculation of its harmonic spectrum, by frozen waves, found no imaginary mode at its own wavevectors."]}, "run_times": {"this_property": ["Drawing of randomly displaced supercells: 1 s on 4 vCPUs (Intel Xeon).", "r²SCAN single point, 56 runs: from 7 s (42 atoms, 12 k-points) to 29 s (70 atoms, 2×2×2 k-mesh) on 16 vCPUs (AMD EPYC), summing to 16 min.", "r²SCAN single point, 4 runs (42 atoms, 9 k-points): 20 to 28 s each on 4 vCPUs (AMD EPYC), summing to 96 s.", "r²SCAN DFPT permittivity and Born charges with their ground state (14 atoms, 5×5×5 k-mesh, further k-points of its own for the field's response): 16 s on 16 vCPUs (AMD EPYC).", "phono3py and FourPhonon, phonon Boltzmann transport with three-phonon scattering and randomly sampled four-phonon processes, after a fit of force constants to given forces (14 atoms, 729 three-phonon q-points): 95 s on 16 vCPUs (AMD EPYC).", "Together these used 4.8 vCPU-hours."]}}